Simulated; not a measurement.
{"formula": "VMnGe", "space_group": "Pnma", "property": "magnetocrystalline anisotropy and orbital moments", "method": {"name": "r²SCAN with spin–orbit coupling, in the projected form, by second variation, summed by tetrahedra, without the spins' canting", "program": "dft", "known_error": "On 20 ferromagnetic metals in our tests, given their measured structures and orders, it had the measured easy direction for 16 and the anisotropy constant within a factor of two for 10, but another order can reverse its sign. r²SCAN has no unique form for spins that can tilt. On 60 random magnets with small cells, in the DFT code but with smearing, older PAW data and coarser k-meshes, the spin–orbit part in its multicollinear form, which we trust less, differed from the projected form's by a median of 21%, and had the other sign for 6."}, "notes": ["The anisotropy field is 2K/M, the magnetic hardness is √(K/μ₀M²), and the bound on the energy product is for a coercivity as large as that field.", "The anisotropy is for 0 K, and includes the dipolar energy. We haven't tested the orbital moments against measurements.", "The remaining notes are on the crystal's structure and ground state.", "r²SCAN can give a metal moments that are too large, or that the real one lacks, and can choose the wrong order.", "r²SCAN's large moments on Mn made several metals' volumes over 5% too large in our tests."], "values": {"anisotropy_constant_MJ_per_m3": 0.35, "anisotropy_energy_meV_per_magnetic_atom": 0.047, "easy_axis": "a", "hard_axis": "c", "direction_is_clear_of_the_k_point_error": true, "anisotropy_field_T": 1.6, "magnetic_hardness_parameter": 1.21, "bound_on_the_energy_product_kJ_per_m3": 60, "spin_magnetisation_T": 0.55, "orbital_moments_μB": {"spins along a": {"V": -0.026, "Mn": 0.02}, "spins along b": {"V": -0.021, "Mn": 0.018}}}, "structure": {"cell": {"a": 6.187, "b": 3.597, "c": 7.684}, "sites": [["V", "4c", 0.054, 0.25, 0.1981], ["Mn", "4c", 0.1374, 0.25, 0.5689], ["Ge", "4c", 0.2291, 0.25, 0.8793]], "relaxed_in": "r²SCAN", "starting_structure": "a guess, made by putting other elements into another crystal's structure, and relaxing or resizing it with learned potentials"}, "ground_state": {"method": "r²SCAN", "program": "dft", "energy_above_hull_meV_per_atom": 30, "magnetic_order": "ferrimagnetic"}, "notes_on_the_results": {"notes": ["In the calculated order, spins are parallel out to 2.69 Å, and opposed in all of the Mn–V pairs at 2.80 Å and in all at 2.90 Å. The real crystal's pattern can be another.", "Spin–orbit coupling is added to the collinear state by second variation. In r²SCAN the spin moments within atomic spheres are V −1.20, Mn 3.24 μB. The magnetic atoms are taken to be those of V and Mn.", "The easiest direction is a. Spins along b cost 0.047 meV per magnetic atom more, and along c, the hardest, 0.113. The barrier between the first two is K = 0.351 MJ/m³, to within about 0.007 from the k-points and how they are summed.", "In meV per magnetic atom, the energy along b less that along a is made of +0.057 from spin–orbit coupling in second variation with smearing, −0.001 from removing the smearing and −0.009 from the dipolar fields between the atoms (without a sample's shape). Half the change in each element's spin–orbit energy is V +0.022, Mn +0.032, Ge +0.002. That splits what two elements cause together equally between them, and would add up to the first part if second order were exact.", "Orbital moments are means over a site's atoms, projected on orthogonalised (Löwdin) atomic orbitals, in second variation, and positive where parallel to the atom's spin.", "The dipolar part is summed over the spin density of the run without spin–orbit coupling. It leaves out each atom's field on itself, taking an atom to be all the points that lie nearest to it. With touching spheres as the atoms, it would be −0.007 meV per magnetic atom, in place of −0.009.", "In its projected form, r²SCAN sees the spin density only along the direction that is being tested, so a tilt of the spins away from that direction has no exchange field. Symmetry lets the spins cant when they lie along some of these directions. The projected form leaves out the energy of that canting, which can exceed the whole anisotropy, and reverse its sign.", "The finest k-mesh has 1,728 points. The directions' energies are summed on it by tetrahedra, which have no smearing but converge more slowly with the k-mesh. The density, the spin and orbital moments and the elements' shares have a Gaussian smearing of 0.1 eV. The PAW data and the cutoff, of 528 eV, are the defaults of the DFT code."]}, "run_times": {"this_property": ["r²SCAN single point (12 atoms, 216 k-points, spin-polarised): 20 s on 8 vCPUs (Intel Xeon).", "NumPy and SciPy, dipolar sum over the spin density: 4 s on 8 vCPUs (Intel Xeon).", "r²SCAN single point with force-theorem magnetic anisotropy, continued from the converged state (12 atoms, 216 k-points, 1,728-point k-mesh for the non-self-consistent bands, spin-polarised): 3.1 min on 8 vCPUs (Intel Xeon).", "Together these used 28 vCPU-minutes."]}}